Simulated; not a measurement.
{"material": "R-3 BiI₃(0001) on Fm-3m BaF₂(111)", "family": "junctions of semiconductors and insulators", "design": {"substrate": "BaF2", "film": "BiI3", "fit": 1}, "method": "One abrupt interface between two stoichiometric slabs in vacuum, at 0 K, with the film strained to the substrate. Indices are on the axes of each space group's standard setting. Each crystal was relaxed beforehand in r²SCAN+rVV10 in VASP. The learned potential PET-MAD ranked its faces and endings, and with D3 chose the arrangement, and but for magnetic metals and some other magnets set the film's thinning and inner displacements and each slab's far face, which DFT holds as they are. r²SCAN+rVV10 in our DFT code (PAW, 480 eV, dipole correction) relaxed up to 6 Å on each side of the interface, and the same atoms of each slab alone, for up to three pairs of endings. The values are those of the pair with the highest work of separation less the cost of its two cuts, which is the potential's less what the bare slabs gain in DFT. Band edges are those of the unstrained bulk crystals in HSE06, plus any spin–orbit shift, lined up by the atoms' potentials in each slab's middle, and followed to the interface along any field there. The spin–orbit shifts of BiI₃ are HSE06's own, on that build. They're how far the whole zone's edges move, against the mean potential, when the coupling is turned on. The spin–orbit shifts of BaF₂ are from r²SCAN in VASP.", "check_against_measurements": {"summary": "The valence offsets were compared with published measurements on 103 pairs, whatever face was measured, and the conduction offsets on 40, many of them derived from measured gaps. They were 0.91 and 0.93 eV off (root mean square). Half of the valence offsets were within 0.38 eV, but 19 missed by over 1 eV, and the worst by 3.9 eV. Sorted afterwards, those with a face that is said to be made neutral by a partly filled plane, or with a warning of a field, did no better than predicting no change, and those with a gap of over 6 eV were about 1.2 eV off. The work and the dipole are unchecked. About a fifth of the library was added after this comparison: most of its magnets, ordered alloys and semimetals, every crystal of over 24 atoms, and those with Pr, Nd or a noble gas.", "properties": {"valence offset": {"bar": "missed, with a mean error in a change of 0.92 eV, against a bar of 0.35 and 1.76 for predicting no change", "least_change_taken_as_resolved": "0.95 eV"}, "conduction offset": {"bar": "missed, with a mean error in a change of 0.70 eV, against a bar of 0.35 and 1.42 for predicting no change", "least_change_taken_as_resolved": "0.95 eV"}}}, "known_limit": "Our DFT code often warns that a k-mesh, which is shifted off Γ, lacks the crystal's symmetry. For 107 bulk crystals with that warning, the HSE06 gaps were within 0.1 eV of VASP's. Its effect on the slabs is untested.", "warnings": ["Nothing tests how far the two crystals would react in time, or whether this interface could be grown. Other faces, endings or oxygen contents can give very different values."], "caution": "Some of these results are doubtful; see the notes after them.", "substrate": {"formula": "BaF2", "space_group": "Fm-3m", "lattice_lengths_A": [6.155, 6.155, 6.155], "face": "(111)", "cells_in_the_ending": 1, "outer_planes_before_relaxing": "F, Ba at 0.9 Å, F at 1.8 Å", "on_the_relaxed_bare_face": "each element's outermost atom lies at a depth of 0.0 Å for F and 0.8 Å for Ba", "hse06_gap_eV": 8.83, "r2scan_rvv10_gap_without_spin_orbit_coupling_eV": 7.31, "spin_orbit_coupling_included": true, "bare_ionisation_energy_eV": 8.93, "bare_electron_affinity_eV": 0.1}, "film": {"formula": "BiI3", "space_group": "R-3", "lattice_lengths_A": [7.559, 7.559, 20.903], "face": "(0001)", "cells_in_the_ending": 1, "outer_planes_before_relaxing": "I₃, Bi₂ at 1.8 Å", "on_the_relaxed_bare_face": "each element's outermost atom lies at a depth of 0.0 Å for I and 1.8 Å for Bi", "note": "The lattice lengths are the unstrained crystal's, and the bare levels the strained film's.", "hse06_gap_eV": 1.8, "r2scan_rvv10_gap_without_spin_orbit_coupling_eV": 2.73, "spin_orbit_coupling_included": true, "bare_ionisation_energy_eV": 6.65, "bare_electron_affinity_eV": 4.85}, "fit": "1 cell of BiI₃(0001) on 3 of BaF₂(111), with [1-210] along [1-21], in 49.2 Å² and 78 atoms; the film is strained by −0.3% and −0.3% in the plane and +0.6% along its normal", "values": {"valence_offset_eV": 2.15, "conduction_offset_eV": -4.89, "work_of_separation_J_per_m2": 0.27, "shortest_distance_across_A": 3.54, "interface_dipole_eV": -0.13, "alignment": "straddling (type I), with the lower conduction edge in BiI₃ and the higher valence edge in BiI₃"}, "standard_errors": {}, "definitions": {"valence_offset_eV": "The film's valence edge less the substrate's.", "conduction_offset_eV": "The film's conduction edge less the substrate's.", "work_of_separation_J_per_m2": "The energy to part the interface into two relaxed slabs, with the film still strained.", "shortest_distance_across_A": "The shortest distance between an atom of the substrate and one of the film.", "interface_dipole_eV": "How far joining raises the film's levels against the substrate's, from where a common vacuum level puts them."}, "search": ["the learned potential PET-MAD, with D3's dispersion, relaxed 32 placings, and has a work of separation of 0.28 J/m² for this one", "BaF₂ ends, before relaxing and in one cell of its face, in F, Ba at 0.9 Å, F at 1.8 Å", "BiI₃ ends, before relaxing and in one cell of its face, in I₃, Bi₂ at 1.8 Å"], "other_endings": [], "bonding": "shortest distance across 3.54 Å (I–F, the film's atom first); contacts within 1.17 times their covalent radii and 0.7 Å of both atoms' shortest: none", "structure": {"cell_A": [[0.0, 7.539, 0.0], [-6.529, -3.769, 0.0], [0.0, 0.0, 53.76]], "symbols": "F Ba F F Ba F F Ba F F Ba F F Ba F F Ba F F Ba F F Ba F F Ba F F Ba F F Ba F F Ba F F Ba F F Ba F F Ba F F Ba F F Ba F F Ba F I I I Bi Bi I I I I I I Bi Bi I I I I I I Bi Bi I I I", "substrate_atoms": 54, "positions_from_the_learned_potential_A": [[-4.35, -0.0, 7.21], [-2.18, 1.25, 8.03], [-4.35, 2.51, 8.94], [-2.18, 1.26, 10.68], [-4.36, 2.51, 11.59], [-4.35, 0.0, 12.49], [-4.35, 2.51, 14.26], [-4.35, 0.0, 15.15], [-2.18, 1.26, 16.04], [-4.35, 0.0, 17.82], [-2.18, 1.26, 18.71], [-4.35, 2.51, 19.6], [-2.18, 1.26, 21.37], [-4.35, 2.51, 22.28], [-4.35, -0.0, 23.18], [-4.35, 2.52, 24.92], [-4.35, 0.0, 25.84], [-2.17, 1.25, 26.61], [-6.53, 3.77, 7.21], [-4.36, 5.02, 8.03], [-0.0, 2.51, 8.94], [-4.35, -2.51, 10.68], [-0.0, 2.51, 11.59], [0.0, 0.0, 12.49], [-6.53, -1.26, 14.26], [0.0, 0.0, 15.15], [-4.35, -2.51, 16.04], [0.0, 0.0, 17.82], [-4.35, 5.03, 18.71], [-6.53, -1.26, 19.6], [-4.35, 5.03, 21.37], [-0.0, 2.51, 22.29], [-0.0, 7.54, 23.18], [-6.52, -1.26, 24.92], [-0.0, 7.53, 25.84], [-4.35, 5.02, 26.63], [-2.18, 3.77, 7.21], [-0.0, 5.02, 8.03], [-2.18, 6.28, 8.94], [-6.53, 1.26, 10.68], [-2.18, -1.26, 11.59], [-2.18, 3.77, 12.49], [-2.18, 6.28, 14.26], [-2.18, 3.77, 15.15], [-6.53, 1.26, 16.04], [-2.18, 3.77, 17.82], [-6.53, 1.26, 18.71], [-2.18, 6.28, 19.6], [-6.53, 1.26, 21.37], [-2.18, 6.28, 22.29], [-2.18, 3.77, 23.18], [-2.18, 6.28, 24.92], [-2.17, 3.76, 25.84], [-6.53, 1.25, 26.61], [-6.52, 3.77, 46.55], [-2.18, 3.77, 46.55], [-4.35, -0.01, 46.54], [-6.53, 1.25, 44.75], [-4.35, 5.02, 44.75], [-4.36, 2.5, 42.95], [-2.16, 6.26, 42.94], [-6.52, -1.25, 42.94], [-4.33, 0.0, 39.67], [-0.01, 0.01, 39.68], [-2.18, 3.74, 39.67], [-4.35, 5.02, 37.87], [-2.17, 1.25, 37.85], [-2.19, 6.27, 36.05], [-6.51, -1.27, 36.05], [-4.34, 2.53, 36.05], [-2.14, 3.75, 32.78], [-4.35, 0.03, 32.77], [-0.02, 7.52, 32.77], [-2.17, 1.26, 30.97], [-6.52, 1.26, 30.97], [-6.51, -1.27, 29.16], [-4.34, 2.54, 29.17], [-2.19, -1.26, 29.16]], "relaxed_positions_A": [[-4.35, -0.0, 7.21], [-2.18, 1.25, 8.03], [-4.35, 2.51, 8.94], [-2.18, 1.26, 10.68], [-4.36, 2.51, 11.59], [-4.35, 0.0, 12.49], [-4.35, 2.51, 14.26], [-4.35, 0.0, 15.15], [-2.18, 1.26, 16.04], [-4.35, 0.0, 17.82], [-2.18, 1.26, 18.71], [-4.35, 2.51, 19.6], [-2.18, 1.26, 21.37], [-4.35, 2.51, 22.27], [-4.35, 0.0, 23.18], [-4.35, 2.52, 24.91], [-4.35, 0.0, 25.82], [-2.17, 1.26, 26.59], [-6.53, 3.77, 7.21], [-4.36, 5.02, 8.03], [-0.0, 2.51, 8.94], [-4.35, -2.51, 10.68], [-0.0, 2.51, 11.59], [0.0, 0.0, 12.49], [-6.53, -1.26, 14.26], [0.0, 0.0, 15.15], [-4.35, -2.51, 16.04], [0.0, 0.0, 17.82], [-4.35, 5.03, 18.71], [-6.53, -1.26, 19.6], [-4.35, 5.03, 21.37], [0.0, 2.51, 22.27], [-0.0, 7.54, 23.18], [-6.52, -1.26, 24.91], [-0.0, 7.54, 25.82], [-4.35, 5.03, 26.63], [-2.18, 3.77, 7.21], [-0.0, 5.02, 8.03], [-2.18, 6.28, 8.94], [-6.53, 1.26, 10.68], [-2.18, -1.26, 11.59], [-2.18, 3.77, 12.49], [-2.18, 6.28, 14.26], [-2.18, 3.77, 15.15], [-6.53, 1.26, 16.04], [-2.18, 3.77, 17.82], [-6.53, 1.26, 18.71], [-2.18, 6.28, 19.6], [-6.53, 1.26, 21.37], [-2.18, 6.28, 22.27], [-2.17, 3.77, 23.18], [-2.18, 6.28, 24.91], [-2.17, 3.77, 25.82], [-6.53, 1.26, 26.6], [-6.52, 3.78, 46.58], [-2.18, 3.78, 46.59], [-4.35, -0.01, 46.58], [-6.53, 1.26, 44.79], [-4.35, 5.02, 44.78], [-4.36, 2.51, 42.98], [-2.16, 6.27, 42.98], [-6.52, -1.25, 42.98], [-4.33, 0.01, 39.71], [-0.01, 0.01, 39.71], [-2.18, 3.74, 39.71], [-4.35, 5.02, 37.91], [-2.17, 1.25, 37.89], [-2.19, 6.27, 36.08], [-6.51, -1.27, 36.09], [-4.34, 2.53, 36.09], [-2.14, 3.76, 32.73], [-4.35, 0.03, 32.73], [-0.02, 7.52, 32.73], [-2.17, 1.26, 30.92], [-6.52, 1.26, 30.92], [-6.53, -1.26, 29.13], [-4.34, 2.51, 29.13], [-2.18, -1.25, 29.13]], "largest_force_eV_per_A": 0.055}, "notes_on_the_results": {"warnings": ["The comparison with measurements had no search of the whole zone, and took every spin–orbit shift from r²SCAN, so it doesn't test how the edges of BiI₃ are found here."]}, "run_times": ["structure search with the learned potential PET-MAD and D3 (78 atoms): 190 s on 16 vCPUs (AMD EPYC).", "r²SCAN+rVV10 potentials and edges of a bulk crystal in our DFT code, 2 runs (3 to 8 atoms): 7 to 10 s each on 16 vCPUs (AMD EPYC).", "HSE06 band edges of a bulk crystal in our DFT code, 2 runs (3 to 8 atoms): 6 to 22 s each on 16 vCPUs (AMD EPYC).", "r²SCAN+rVV10 relaxation of a slab in our DFT code, 3 runs (24 to 78 atoms): 34 to 227 s each on 16 vCPUs (AMD EPYC).", "r²SCAN+rVV10 single point of a slab in our DFT code, 3 runs (24 to 78 atoms): 31 to 104 s each on 16 vCPUs (AMD EPYC, Intel Xeon).", "HSE06 band edges of BaF₂, at listed points and over the zone, in our DFT code (3 atoms): 8 s on 16 vCPUs (Intel Xeon).", "HSE06 band edges of BiI₃, at listed points and over the zone, in our DFT code (8 atoms): 42 s on 16 vCPUs (AMD EPYC).", "HSE06 band edges of BiI₃ over the zone, without and with spin–orbit coupling, each started from r²SCAN, in our DFT code (8 atoms): 558 s on 16 vCPUs (Intel Xeon)."]}